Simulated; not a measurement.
{"material": "Pmmn Cu₃Sn(100) on R-3c Fe₂O₃(01-12)", "family": "metals on semiconductors and insulators", "design": {"substrate": "Fe2O3", "film": "Cu3Sn", "fit": 1}, "method": "One abrupt interface between two stoichiometric slabs in vacuum, at 0 K, with the film strained to the substrate. Indices are on the axes of each space group's standard setting. Each crystal was relaxed beforehand in r²SCAN+rVV10 in VASP. The learned potential PET-MAD ranked its faces and endings, and with D3 chose the arrangement, and but for magnetic metals and some other magnets set the film's thinning and inner displacements and each slab's far face, which DFT holds as they are. r²SCAN+rVV10 in our DFT code (PAW, 480 eV, dipole correction) relaxed up to 6 Å on each side of the interface, and the same atoms of each slab alone, for up to three pairs of endings. The values are those of the pair with the highest work of separation less the cost of its two cuts, which is the potential's less what the bare slabs gain in DFT. Band edges are those of the unstrained bulk crystals in HSE06, plus any spin–orbit shift from r²SCAN in VASP, lined up by the atoms' potentials in each slab's middle, and followed to the interface along any field there.", "check_against_measurements": {"summary": "The barriers were compared with published measurements on 249 pairs, whatever face was measured and with a pair's two barriers related by its measured gap, and were 0.45 eV off for electrons and 0.53 for holes (root mean square), with the largest misses on wide gaps. Their differences between two substrates under one metal beat predicting none, though for electrons only narrowly without the gaps of over 5 eV, but those between two metals on one substrate didn't: they were 0.44 eV off against 0.38, though 70% of those measured at 0.2 eV or more had the right sign. The works were compared with those of 62 pairs, mostly from liquid drops on ceramics or glass and then raised by 28% (the median by which the solid metals' calculated surface energies exceed their liquids' measured surface tensions), and were 0.76 J/m² too high on average, most of all on nitrides, SiC and diamond, and their differences were worse than predicting none (1.04 against 0.54 J/m²). The dipole is unchecked. Where two metals' barriers were calculated to differ by 0.65 eV or more, the measured difference was typically a third of that, so a ranking of metals is the calculation's, and may not hold in real contacts. The 25 electron barriers that were calculated at 0.6 eV or less, with 1.5 eV or more for holes, were 0.5 eV too low on average. About a fifth of the library was added after this comparison: most of its magnets, ordered alloys and semimetals, every crystal of over 24 atoms, and those with Pr, Nd or a noble gas. Eleven electron barriers with those metals, seven of them Cr's, were then 0.77 eV off, or 0.43 without Cr on BN, which was 2.2 eV too low. Three more were stopped unfinished.", "properties": {"electron barrier": {"bar": "missed, with an error in a change of substrate of 0.63 eV, against a bar of 0.40 and 1.31 for predicting no change", "least_change_taken_as_resolved": "0.65 eV"}, "hole barrier": {"bar": "missed, with an error in a change of substrate of 0.80 eV, against a bar of 0.40 and 1.71 for predicting no change", "least_change_taken_as_resolved": "0.8 eV"}}, "failed": {"a barrier's change between two metals on one substrate": "an error of 0.44 eV, against a bar of 0.40 and 0.38 for predicting no change", "work of separation": "an error in a change of 1.04 J/m², against a bar of 0.45 and 0.54 for predicting no change"}}, "known_limit": "Against measurements of liquid metals on crystals with a gap, this method's works of separation did worse than predicting no change. They are those of ideal, clean faces, and can be many times the measured ones, above all on diamond, SiC and nitrides. Our DFT code often warns that a k-mesh, which is shifted off Γ, lacks the crystal's symmetry. For 107 bulk crystals with that warning, the HSE06 gaps were within 0.1 eV of VASP's. Its effect on the slabs is untested.", "warnings": ["HSE06 can miss a magnet's gap by over 1 eV. It makes those of iron(III)'s and chromium(III)'s oxides too wide, and those of manganese(II)'s compounds too narrow.", "Nothing tests how far the two crystals would react in time, or whether this interface could be grown. Other faces, endings or oxygen contents can give very different values."], "substrate": {"formula": "Fe2O3", "space_group": "R-3c", "lattice_lengths_A": [4.993, 4.993, 13.698], "face": "(01-12)", "cells_in_the_ending": 1, "outer_planes_before_relaxing": "O₂, Fe₂ at 0.4 Å, O₂ at 1.1 Å, Fe₂ at 1.9 Å", "on_the_relaxed_bare_face": "each element's outermost atom lies at a depth of 0.0 Å for O and 0.4 Å for Fe", "space_group_note": "The group is that without the spins. The cell was relaxed in a magnetic order of lower symmetry.", "hse06_gap_eV": 3.44, "r2scan_rvv10_gap_without_spin_orbit_coupling_eV": 1.54, "spin_orbit_coupling_included": false, "bare_ionisation_energy_eV": 6.96, "bare_electron_affinity_eV": 3.52}, "film": {"formula": "Cu3Sn", "space_group": "Pmmn", "lattice_lengths_A": [4.282, 5.459, 4.757], "face": "(100)", "cells_in_the_ending": 1, "outer_planes_before_relaxing": "Cu₃Sn, Cu₃Sn at 2.1 Å", "on_the_relaxed_bare_face": "each element's outermost atom lies at a depth of 0.0 Å for Sn and 0.3 Å for Cu", "note": "The lattice lengths are the unstrained crystal's, and the bare levels the strained film's.", "bare_work_function_eV": 4.74}, "fit": "1 cell of Cu₃Sn(100) on 1 of Fe₂O₃(01-12), with [001] along [2-1-10], in 27.0 Å² and 84 atoms; the film is strained by +5.0% and −1.1% in the plane and −1.5% along its normal", "values": {"electron_barrier_eV": 1.26, "hole_barrier_eV": 2.18, "work_of_separation_J_per_m2": 1.32, "shortest_distance_across_A": 1.97, "interface_dipole_eV": -0.04}, "standard_errors": {}, "definitions": {"electron_barrier_eV": "The substrate's conduction edge less the Fermi level.", "hole_barrier_eV": "The Fermi level less the substrate's valence edge.", "work_of_separation_J_per_m2": "The energy to part the interface into two relaxed slabs, with the film still strained.", "shortest_distance_across_A": "The shortest distance between an atom of the substrate and one of the film.", "interface_dipole_eV": "How far joining raises the film's levels against the substrate's, from where a common vacuum level puts them."}, "search": ["the learned potential PET-MAD, with D3's dispersion, relaxed 32 placings, and has a work of separation of 1.43 J/m² for this one", "Fe₂O₃ ends, before relaxing and in one cell of its face, in O₂, Fe₂ at 0.4 Å, O₂ at 1.1 Å, Fe₂ at 1.9 Å", "Cu₃Sn ends, before relaxing and in one cell of its face, in Cu₃Sn, Cu₃Sn at 2.1 Å", "the potential has no spin, and was given Ga in place of Fe"], "other_endings": [], "bonding": "shortest distance across 1.97 Å (Cu–O, the film's atom first); contacts within 1.17 times their covalent radii and 0.7 Å of both atoms' shortest: Cu–O 7.4 per nm² at 1.97–1.99 Å, Cu–Fe 3.7 per nm² at 2.69 Å, Sn–Fe 3.7 per nm² at 2.75 Å", "magnetism": ["bulk Fe₂O₃ is antiferromagnetic, with 3.9 µB on Fe, which came lowest from 10 collinear starts in VASP's r²SCAN before it was relaxed, by 102 meV for each magnetic atom; longer and non-collinear orders weren't tried, and the real crystal's may differ", "in our DFT code's spheres, which differ from VASP's, its magnetic atoms nearest the interface have 3.5 µB on Fe, against 3.5 µB on Fe at the bare face; inside the slab they have 3.7 µB on Fe", "Fe₂O₃'s cells are counted as magnetic ones, and its slab's moments needn't cancel", "with spins started as in the bulk, the joined cell has 0.1 µB, and its parts 0.0"], "moments_of_the_structures_atoms_bohr_magnetons": [0.17, -0.17, 3.57, -3.57, 0.0, -0.0, 3.7, -3.7, 0.07, -0.07, 0.01, -0.01, 3.65, -3.65, 0.0, -0.01, 3.69, -3.69, 0.0, -0.0, 0.0, -0.0, 3.69, -3.69, -0.0, 0.0, 3.69, -3.69, 0.0, -0.0, 0.0, -0.0, 3.69, -3.69, -0.0, -0.0, 3.69, -3.69, 0.0, -0.0, 0.0, -0.0, 3.68, -3.69, 0.0, 0.0, 3.67, -3.67, -0.0, -0.0, 0.02, -0.01, 3.68, -3.67, -0.01, 0.01, 3.5, -3.47, 0.13, -0.12, 0.0, 0.0, 0.0, 0.0, 0.0, 0.0, 0.0, 0.0, 0.0, 0.0, 0.0, 0.0, -0.0, 0.0, 0.0, -0.0, 0.0, 0.0, -0.0, -0.01, 0.02, -0.02, 0.02, 0.03], "structure": {"cell_A": [[4.993, 0.0, 0.0], [0.0, 5.4, 0.0], [0.0, 0.0, 46.08]], "symbols": "O O Fe Fe O O Fe Fe O O O O Fe Fe O O Fe Fe O O O O Fe Fe O O Fe Fe O O O O Fe Fe O O Fe Fe O O O O Fe Fe O O Fe Fe O O O O Fe Fe O O Fe Fe O O Cu Cu Cu Sn Cu Cu Cu Sn Cu Cu Cu Sn Cu Cu Cu Sn Cu Cu Cu Sn Cu Cu Cu Sn", "substrate_atoms": 60, "positions_from_the_learned_potential_A": [[0.75, 4.18, 6.54], [1.75, 1.48, 6.54], [2.33, 3.27, 6.96], [0.17, 0.57, 6.96], [4.03, 2.06, 7.51], [3.46, 4.76, 7.5], [4.95, 3.57, 8.31], [2.54, 0.88, 8.31], [1.71, 2.82, 8.75], [0.79, 0.13, 8.75], [3.27, 1.04, 10.09], [4.22, 3.74, 10.09], [0.0, 0.26, 10.47], [2.49, 2.96, 10.47], [1.53, 4.46, 11.19], [0.96, 1.76, 11.19], [2.5, 0.54, 11.97], [0.0, 3.24, 11.97], [4.23, 5.17, 12.32], [3.26, 2.47, 12.32], [0.77, 3.36, 13.73], [1.73, 0.66, 13.73], [2.5, 2.6, 14.08], [4.99, 5.3, 14.08], [4.03, 1.37, 14.85], [3.46, 4.07, 14.85], [0.0, 2.85, 15.62], [2.5, 0.15, 15.62], [1.73, 2.08, 15.97], [0.77, 4.78, 15.97], [3.26, 0.27, 17.38], [4.23, 2.97, 17.38], [4.99, 4.9, 17.73], [2.5, 2.2, 17.73], [1.53, 3.68, 18.51], [0.96, 0.98, 18.51], [2.5, 5.16, 19.28], [0.0, 2.46, 19.28], [4.23, 4.39, 19.63], [3.26, 1.69, 19.63], [0.77, 2.58, 21.04], [1.73, 5.28, 21.04], [2.5, 1.81, 21.39], [4.99, 4.51, 21.39], [4.01, 0.6, 22.15], [3.48, 3.29, 22.15], [4.99, 2.09, 22.86], [2.49, 4.79, 22.86], [1.73, 1.32, 23.25], [0.76, 4.02, 23.24], [3.26, 4.94, 24.63], [4.24, 2.23, 24.63], [4.99, 4.17, 24.98], [2.5, 1.48, 24.98], [1.51, 2.96, 25.76], [0.99, 0.23, 25.8], [2.53, 4.49, 26.45], [4.96, 1.78, 26.44], [4.16, 3.6, 26.84], [3.31, 0.89, 26.83], [4.3, 2.18, 39.24], [2.16, 0.76, 39.21], [2.17, 3.6, 39.21], [4.64, 4.88, 39.54], [1.34, 4.88, 37.19], [3.67, 0.79, 37.2], [3.67, 3.57, 37.2], [1.13, 2.18, 37.23], [4.3, 2.18, 35.13], [2.12, 0.8, 35.12], [2.12, 3.56, 35.12], [4.62, 4.88, 35.08], [1.44, 4.87, 33.02], [3.63, 0.87, 33.02], [3.64, 3.5, 33.02], [1.12, 2.18, 33.04], [4.32, 2.19, 30.91], [2.12, 0.8, 30.97], [2.14, 3.51, 30.96], [4.61, 4.9, 30.92], [1.43, 4.79, 28.94], [3.55, 0.85, 28.85], [3.67, 3.57, 28.82], [1.15, 2.13, 28.89]], "relaxed_positions_A": [[0.75, 4.18, 6.54], [1.75, 1.48, 6.54], [2.33, 3.27, 6.96], [0.17, 0.57, 6.96], [4.03, 2.06, 7.51], [3.46, 4.76, 7.5], [4.95, 3.57, 8.31], [2.54, 0.88, 8.31], [1.71, 2.82, 8.75], [0.79, 0.13, 8.75], [3.27, 1.04, 10.09], [4.22, 3.74, 10.09], [0.0, 0.26, 10.47], [2.49, 2.96, 10.47], [1.53, 4.46, 11.19], [0.96, 1.76, 11.19], [2.5, 0.54, 11.97], [0.0, 3.24, 11.97], [4.23, 5.17, 12.32], [3.26, 2.47, 12.32], [0.77, 3.36, 13.73], [1.73, 0.66, 13.73], [2.5, 2.6, 14.08], [4.99, 5.3, 14.08], [4.03, 1.37, 14.85], [3.46, 4.07, 14.85], [0.0, 2.85, 15.62], [2.5, 0.15, 15.62], [1.73, 2.08, 15.97], [0.77, 4.78, 15.97], [3.26, 0.27, 17.38], [4.23, 2.97, 17.38], [4.99, 4.9, 17.73], [2.5, 2.2, 17.73], [1.53, 3.68, 18.51], [0.96, 0.98, 18.51], [2.5, 5.16, 19.28], [0.0, 2.46, 19.28], [4.23, 4.39, 19.63], [3.26, 1.69, 19.63], [0.77, 2.58, 21.04], [1.73, 5.28, 21.04], [2.5, 1.81, 21.39], [4.99, 4.51, 21.39], [4.03, 0.59, 22.15], [3.46, 3.3, 22.14], [4.99, 2.08, 22.91], [2.5, 4.77, 22.92], [1.72, 1.31, 23.28], [0.77, 4.02, 23.28], [3.28, 4.92, 24.65], [4.2, 2.22, 24.65], [5.0, 4.16, 25.04], [2.47, 1.46, 25.03], [1.52, 2.94, 25.82], [0.97, 0.22, 25.86], [2.53, 4.45, 26.54], [4.93, 1.74, 26.51], [4.14, 3.54, 26.93], [3.32, 0.84, 26.91], [4.33, 2.17, 39.27], [2.2, 0.76, 39.24], [2.2, 3.59, 39.24], [4.68, 4.88, 39.57], [1.37, 4.87, 37.22], [3.7, 0.78, 37.23], [3.7, 3.56, 37.23], [1.16, 2.17, 37.26], [4.33, 2.17, 35.16], [2.15, 0.8, 35.16], [2.15, 3.55, 35.16], [4.66, 4.87, 35.11], [1.46, 4.87, 33.04], [3.63, 0.86, 33.06], [3.64, 3.49, 33.06], [1.12, 2.17, 33.07], [4.31, 2.17, 30.94], [2.16, 0.79, 30.99], [2.17, 3.52, 30.99], [4.64, 4.88, 30.97], [1.42, 4.8, 28.97], [3.56, 0.82, 28.86], [3.66, 3.55, 28.86], [1.16, 2.13, 28.94]], "largest_force_eV_per_A": 0.039}, "run_times": ["structure search with the learned potential PET-MAD and D3 (84 atoms): 228 s on 16 vCPUs (AMD EPYC).", "r²SCAN+rVV10 potentials and edges of a bulk crystal in our DFT code (10 atoms): 8 s on 16 vCPUs (AMD EPYC).", "HSE06 band edges of a bulk crystal in our DFT code (10 atoms): 16 s on 16 vCPUs (AMD EPYC).", "r²SCAN+rVV10 relaxation of a slab in our DFT code, 3 runs (24 to 84 atoms): 41 to 1,381 s each on 16 vCPUs (Intel Xeon).", "r²SCAN+rVV10 single point of a slab in our DFT code, 3 runs (24 to 84 atoms): 42 to 487 s each on 16 vCPUs (AMD EPYC, Intel Xeon)."]}